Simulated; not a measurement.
{"formula": "Sr2SnS4", "space_group": "Pnma", "property": "Bader charges", "method": {"name": "r²SCAN+rVV10, with Bader's analysis of the density", "program": "our DFT code", "known_error": "In our tests on over 100 crystals, our DFT code's and VASP's mean charges of an element differed by 0.01 e in the median, and by about 0.3 e at most, in perchlorates, where our DFT code's match a calculation with all the electrons."}, "notes": ["A Bader charge is not an oxidation state: in a salt it's usually smaller, and in an alloy it also counts how the atoms share the space.", "Our own script averages the atoms' charges, and gives any maximum of the density on a bond between two like atoms of a non-metal or metalloid to those atoms.", "The values leave out spin–orbit coupling.", "The remaining notes are on the crystal's structure and ground state.", "The gap in r²SCAN+rVV10 is typically 20 to 30% too narrow, by our tests."], "structure": {"cell": {"a": 14.446, "b": 8.673, "c": 6.719}, "sites": [["Sr", "4a", 0, 0, 0], ["Sr", "4c", 0.2249, 0.25, 0.4839], ["Sn", "4c", 0.4049, 0.25, 0.9131], ["S", "4c", 0.058, 0.25, 0.7305], ["S", "4c", 0.4072, 0.25, 0.2661], ["S", "8d", 0.1702, 0.5337, 0.2571]], "relaxed_in": "r²SCAN+rVV10", "starting_structure": "a guess, made by putting other elements into another crystal's structure, and relaxing or resizing it with learned potentials"}, "values": {"mean_charges_e": {"Sr": 1.57, "Sn": 1.61, "S": -1.19}, "mean_basin_volumes_Å3": {"Sr": 19.6, "Sn": 18.9, "S": 37.7}}, "ground_state": {"method": "r²SCAN+rVV10", "program": "our DFT code", "energy_above_hull_meV_per_atom": 22, "magnetic_order": "none"}, "run_times": {"this_property": ["Our DFT code, r²SCAN+rVV10 single point with Bader charges (28 atoms, 48 k-points): 24 s on 16 vCPUs (AMD EPYC)."]}}